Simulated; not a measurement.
{"material": "P4mm PbTiO₃(100) on F-43m ScPtSb(100)", "family": "junctions of semiconductors and insulators", "design": {"substrate": "ScPtSb", "film": "PbTiO3", "fit": 1}, "method": "One abrupt interface between two stoichiometric slabs in vacuum, at 0 K, with the film strained to the substrate. Indices are on the axes of each space group's standard setting. Each crystal was relaxed beforehand in r²SCAN+rVV10 in VASP. The learned potential PET-MAD ranked its faces and endings, and with D3 chose the arrangement, and but for magnetic metals and some other magnets set the film's thinning and inner displacements and each slab's far face, which DFT holds as they are. r²SCAN+rVV10 in our DFT code (PAW, 480 eV, dipole correction) relaxed up to 6 Å on each side of the interface, and the same atoms of each slab alone, for up to three pairs of endings. The values are those of the pair with the highest work of separation less the cost of its two cuts, which is the potential's less what the bare slabs gain in DFT. Band edges are those of the unstrained bulk crystals in HSE06, plus any spin–orbit shift from r²SCAN in VASP, lined up by the atoms' potentials in each slab's middle, and followed to the interface along any field there.", "check_against_measurements": {"summary": "The valence offsets were compared with published measurements on 103 pairs, whatever face was measured, and the conduction offsets on 40, many of them derived from measured gaps. They were 0.91 and 0.93 eV off (root mean square). Half of the valence offsets were within 0.38 eV, but 19 missed by over 1 eV, and the worst by 3.9 eV. Sorted afterwards, those with a face that is said to be made neutral by a partly filled plane, or with a warning of a field, did no better than predicting no change, and those with a gap of over 6 eV were about 1.2 eV off. The work and the dipole are unchecked. About a fifth of the library was added after this comparison: most of its magnets, ordered alloys and semimetals, every crystal of over 24 atoms, and those with Pr, Nd or a noble gas.", "properties": {"valence offset": {"bar": "missed, with a mean error in a change of 0.92 eV, against a bar of 0.35 and 1.76 for predicting no change", "least_change_taken_as_resolved": "0.95 eV"}, "conduction offset": {"bar": "missed, with a mean error in a change of 0.70 eV, against a bar of 0.35 and 1.42 for predicting no change", "least_change_taken_as_resolved": "0.95 eV"}}}, "known_limit": "Our DFT code often warns that a k-mesh, which is shifted off Γ, lacks the crystal's symmetry. For 107 bulk crystals with that warning, the HSE06 gaps were within 0.1 eV of VASP's. Its effect on the slabs is untested.", "warnings": ["Nothing tests how far the two crystals would react in time, or whether this interface could be grown. Other faces, endings or oxygen contents can give very different values."], "caution": "Some of these results are doubtful; see the notes after them.", "substrate": {"formula": "ScPtSb", "space_group": "F-43m", "lattice_lengths_A": [6.338, 6.338, 6.338], "face": "(100)", "cells_in_the_ending": 2, "outer_planes_before_relaxing": "Pt, Sc₂Sb₂ at 1.6 Å", "on_the_relaxed_bare_face": "each element's outermost atom lies at a depth of 0.0 Å for Pt, 1.0 Å for Sb and 1.2 Å for Sc", "hse06_gap_eV": 0.78, "r2scan_rvv10_gap_without_spin_orbit_coupling_eV": 0.75, "spin_orbit_coupling_included": true, "bare_ionisation_energy_eV": 3.99, "bare_electron_affinity_eV": 3.22}, "film": {"formula": "PbTiO3", "space_group": "P4mm", "lattice_lengths_A": [3.895, 3.895, 4.133], "face": "(100)", "cells_in_the_ending": 1, "outer_planes_before_relaxing": "TiO₂, PbO at 1.9 Å", "on_the_relaxed_bare_face": "each element's outermost atom lies at a depth of 0.0 Å for O, 0.2 Å for Ti and 1.7 Å for Pb", "note": "The lattice lengths are the unstrained crystal's, and the bare levels the strained film's.", "hse06_gap_eV": 2.86, "r2scan_rvv10_gap_without_spin_orbit_coupling_eV": 2.0, "spin_orbit_coupling_included": true, "bare_ionisation_energy_eV": 6.21, "bare_electron_affinity_eV": 3.35}, "fit": "5 cells of PbTiO₃(100) on 4 of ScPtSb(100), with [012] along [01-1], in 80.4 Å² and 209 atoms; the film is strained by +2.9% and −3.0% in the plane and +0.1% along its normal", "values": {"valence_offset_eV": -2.89, "conduction_offset_eV": -0.81, "work_of_separation_J_per_m2": 1.42, "shortest_distance_across_A": 2.04, "interface_dipole_eV": -0.67, "alignment": "a broken gap (type III), with the lower conduction edge in PbTiO₃ and the higher valence edge in ScPtSb"}, "standard_errors": {"valence_offset_eV": 0.2, "conduction_offset_eV": 0.2, "interface_dipole_eV": 0.2}, "definitions": {"valence_offset_eV": "The film's valence edge less the substrate's.", "conduction_offset_eV": "The film's conduction edge less the substrate's.", "work_of_separation_J_per_m2": "The energy to part the interface into two relaxed slabs, with the film still strained.", "shortest_distance_across_A": "The shortest distance between an atom of the substrate and one of the film.", "interface_dipole_eV": "How far joining raises the film's levels against the substrate's, from where a common vacuum level puts them.", "standard_errors": "Rough allowances for tied endings, a field in a slab, charge in r²SCAN's bands or a semimetal's gap on the k-mesh. They aren't statistical, and leave out the method's own error."}, "search": ["the learned potential PET-MAD, with D3's dispersion, relaxed 32 placings of 2 pairs of endings, and has a work of separation of 1.53 J/m² for this one", "ScPtSb(100) is made neutral by a partly filled outer plane, and ends, before relaxing and in 2 cells of its face, in Pt, Sc₂Sb₂ at 1.6 Å", "PbTiO₃ ends, before relaxing and in one cell of its face, in TiO₂, PbO at 1.9 Å"], "other_endings": ["in the same DFT with PbTiO₃ ending in PbO, TiO₂ at 1.9 Å, which ranks 0.78 J/m² behind: valence offset −1.87 eV, conduction offset +0.21 eV, dipole −0.61 eV and work of separation 0.66 J/m², with a bare ionisation energy of 5.25 eV for PbTiO₃ and O–Pt nearest across (its joined cell's furthest atom, of Pb, moved 0.45 Å)"], "bonding": "shortest distance across 2.04 Å (O–Sc, the film's atom first); contacts within 1.17 times their covalent radii and 0.7 Å of both atoms' shortest: O–Sc 8.7 per nm² at 2.04–2.17 Å, Ti–Pt 2.5 per nm² at 2.66–3.08 Å, Ti–Sb 3.7 per nm² at 2.95–3.47 Å", "structure": {"cell_A": [[0.0, 8.964, 0.0], [-8.964, 0.0, 0.0], [0.0, 0.0, 53.76]], "symbols": "Pt Sc Sb Sc Sb Pt Pt Sc Sb Sc Sb Pt Pt Sc Sb Sc Sb Pt Pt Sc Sb Sc Sb Pt Pt Sc Sb Sc Sb Pt Pt Sc Sb Sc Sb Pt Pt Sc Sb Sc Sb Pt Pt Sc Sb Sc Sb Pt Pt Sc Sb Sc Sb Pt Pt Sc Sb Sc Sb Pt Pt Sc Sb Sc Sb Pt Pt Sc Sb Sc Sb Pt Pt Sc Sb Sc Sb Pt Pt Sc Sb Sc Sb Pt Pb O Ti O O Pb O Ti O O Pb O Ti O O Pb O Ti O O Pb O Ti O O Pb O Ti O O Pb O Ti O O Pb O Ti O O Pb O Ti O O Pb O Ti O O Pb O Ti O O Pb O Ti O O Pb O Ti O O Pb O Ti O O Pb O Ti O O Pb O Ti O O Pb O Ti O O Pb O Ti O O Pb O Ti O O Pb O Ti O O Pb O Ti O O Pb O Ti O O Pb O Ti O O Pb O Ti O O Pb O Ti O O", "substrate_atoms": 84, "positions_from_the_learned_potential_A": [[-2.24, 4.48, 6.73], [-4.51, 4.48, 7.91], [-6.72, 6.55, 7.73], [-8.93, 4.48, 7.91], [-6.72, 2.42, 7.72], [-8.96, 6.72, 9.43], [-8.96, 2.24, 9.43], [-6.72, 2.25, 10.99], [-0.0, 4.48, 11.01], [-2.24, 2.24, 10.99], [-8.96, 0.0, 11.01], [-2.24, 4.48, 12.58], [-6.72, 4.48, 12.58], [-4.48, 4.48, 14.16], [-2.24, 2.24, 14.16], [0.0, 4.48, 14.16], [-6.72, 2.24, 14.16], [0.0, 6.72, 15.75], [0.0, 2.24, 15.75], [-2.24, 6.72, 17.33], [0.0, 4.48, 17.33], [-2.24, 2.24, 17.33], [0.0, 0.0, 17.33], [-2.24, 4.48, 18.92], [-6.72, 4.48, 18.92], [-4.48, 4.48, 20.5], [-2.24, 2.24, 20.5], [0.0, 4.48, 20.5], [-6.72, 2.24, 20.5], [0.0, 6.72, 22.08], [0.0, 2.24, 22.08], [-2.25, 6.76, 23.69], [-0.01, 4.49, 23.66], [-2.23, 2.23, 23.7], [-0.03, 8.95, 23.69], [-2.19, 4.51, 25.23], [-6.73, 4.49, 25.12], [-8.87, 8.7, 27.11], [-3.43, 2.46, 26.52], [-0.02, 4.76, 27.06], [-7.27, 2.27, 26.52], [-0.91, 2.18, 26.87], [-6.72, 8.96, 6.73], [-0.03, 0.0, 7.91], [-2.24, 2.06, 7.73], [-4.45, 0.0, 7.91], [-2.24, 6.9, 7.72], [-4.48, 2.24, 9.43], [-4.48, 6.72, 9.43], [-2.24, 6.73, 10.99], [-4.48, 0.0, 11.01], [-6.72, 6.72, 10.99], [-4.48, 4.48, 11.01], [-6.72, 0.0, 12.58], [-2.24, 0.0, 12.58], [0.0, 0.0, 14.16], [-6.72, 6.72, 14.16], [-4.48, 0.0, 14.16], [-2.24, 6.72, 14.16], [-4.48, 2.24, 15.75], [-4.48, 6.72, 15.75], [-6.72, 2.24, 17.33], [-4.48, 0.0, 17.33], [-6.72, 6.72, 17.33], [-4.48, 4.48, 17.33], [-6.72, 0.0, 18.92], [-2.24, 0.0, 18.92], [0.0, 0.0, 20.5], [-6.72, 6.72, 20.5], [-4.48, 0.0, 20.5], [-2.24, 6.72, 20.5], [-4.48, 2.24, 22.08], [-4.48, 6.72, 22.08], [-6.72, 2.21, 23.6], [-4.48, 8.96, 23.67], [-6.71, 6.73, 23.63], [-4.47, 4.49, 23.66], [-6.73, 8.9, 25.22], [-2.28, 0.03, 25.32], [-5.4, 2.49, 28.63], [-6.73, 6.63, 26.72], [-4.57, 8.63, 26.92], [-2.2, 6.74, 26.8], [-4.46, 5.32, 26.88], [-3.54, 8.32, 46.97], [-4.61, 5.07, 47.03], [-4.53, 5.36, 45.19], [-5.54, 6.9, 45.17], [-2.75, 5.96, 45.16], [-3.65, 8.21, 43.15], [-4.58, 5.06, 43.18], [-4.56, 5.38, 41.25], [-5.48, 6.9, 41.25], [-2.76, 5.99, 41.25], [-3.72, 8.22, 39.3], [-4.55, 5.07, 39.31], [-4.56, 5.38, 37.35], [-5.48, 6.9, 37.35], [-2.76, 5.99, 37.35], [-3.72, 8.22, 35.4], [-4.55, 5.07, 35.41], [-4.56, 5.38, 33.47], [-5.49, 6.93, 33.4], [-2.76, 6.04, 33.4], [-3.72, 8.2, 31.57], [-4.56, 5.02, 31.54], [-4.7, 5.47, 29.46], [-5.65, 6.93, 29.7], [-2.82, 6.07, 29.77], [-1.75, 4.73, 46.97], [-2.81, 1.48, 47.03], [-2.74, 1.78, 45.19], [-3.75, 3.31, 45.17], [-0.96, 2.38, 45.16], [-1.85, 4.63, 43.15], [-2.79, 1.47, 43.18], [-2.77, 1.79, 41.25], [-3.69, 3.31, 41.25], [-0.97, 2.4, 41.25], [-1.92, 4.63, 39.3], [-2.76, 1.48, 39.31], [-2.77, 1.79, 37.35], [-3.69, 3.31, 37.35], [-0.97, 2.4, 37.35], [-1.92, 4.63, 35.4], [-2.76, 1.48, 35.41], [-2.77, 1.74, 33.44], [-3.66, 3.33, 33.44], [-0.95, 2.42, 33.43], [-2.14, 4.51, 31.41], [-2.75, 1.41, 31.54], [-2.38, 1.74, 29.38], [-3.67, 3.06, 29.61], [-0.83, 2.45, 29.89], [-8.92, 1.15, 46.97], [-1.02, 6.86, 47.03], [-0.94, 7.15, 45.19], [-1.95, 8.69, 45.17], [-8.13, 7.76, 45.16], [-0.06, 1.04, 43.15], [-1.0, 6.85, 43.18], [-0.98, 7.17, 41.25], [-1.89, 8.69, 41.25], [-8.14, 7.78, 41.25], [-0.13, 1.04, 39.3], [-0.97, 6.86, 39.31], [-0.98, 7.17, 37.35], [-1.89, 8.69, 37.35], [-8.14, 7.78, 37.35], [-0.13, 1.04, 35.4], [-0.97, 6.86, 35.41], [-0.98, 7.08, 33.47], [-1.87, 8.68, 33.41], [-8.13, 7.79, 33.47], [-0.2, 0.87, 31.67], [-0.81, 6.92, 31.42], [-1.25, 7.14, 29.58], [-2.05, 8.77, 29.5], [-8.37, 8.15, 29.12], [-7.13, 6.53, 46.97], [-8.19, 3.28, 47.03], [-8.11, 3.57, 45.19], [-0.16, 5.1, 45.17], [-6.34, 4.17, 45.16], [-7.23, 6.42, 43.15], [-8.17, 3.27, 43.18], [-8.15, 3.58, 41.25], [-0.1, 5.11, 41.25], [-6.34, 4.19, 41.25], [-7.3, 6.42, 39.3], [-8.14, 3.27, 39.31], [-8.15, 3.58, 37.35], [-0.1, 5.11, 37.35], [-6.34, 4.19, 37.35], [-7.3, 6.42, 35.4], [-8.14, 3.27, 35.41], [-8.21, 3.57, 33.51], [-0.08, 5.16, 33.49], [-6.34, 4.23, 33.49], [-7.29, 6.22, 31.64], [-8.05, 3.51, 31.55], [-8.08, 3.42, 29.73], [-8.9, 4.95, 29.08], [-6.21, 4.15, 29.54], [-5.34, 2.94, 46.97], [-6.4, 8.65, 47.03], [-6.32, 8.95, 45.19], [-7.33, 1.52, 45.17], [-4.55, 0.59, 45.16], [-5.44, 2.84, 43.15], [-6.37, 8.64, 43.18], [-6.36, 8.96, 41.25], [-7.27, 1.52, 41.25], [-4.55, 0.61, 41.25], [-5.51, 2.84, 39.3], [-6.34, 8.65, 39.31], [-6.36, 8.96, 37.35], [-7.27, 1.52, 37.35], [-4.55, 0.61, 37.35], [-5.51, 2.84, 35.4], [-6.34, 8.65, 35.41], [-6.41, 8.93, 33.5], [-7.27, 1.55, 33.44], [-4.58, 0.61, 33.44], [-5.43, 2.81, 31.77], [-6.47, 8.68, 31.47], [-6.64, 8.77, 29.64], [-7.09, 1.66, 29.66], [-5.02, 0.41, 28.76]], "relaxed_positions_A": [[-2.24, 4.48, 6.73], [-4.51, 4.48, 7.91], [-6.72, 6.55, 7.73], [-8.93, 4.48, 7.91], [-6.72, 2.42, 7.72], [-8.96, 6.72, 9.43], [-8.96, 2.24, 9.43], [-6.72, 2.25, 10.99], [-0.0, 4.48, 11.01], [-2.24, 2.24, 10.99], [-8.96, 0.0, 11.01], [-2.24, 4.48, 12.58], [-6.72, 4.48, 12.58], [-4.48, 4.48, 14.16], [-2.24, 2.24, 14.16], [0.0, 4.48, 14.16], [-6.72, 2.24, 14.16], [0.0, 6.72, 15.75], [0.0, 2.24, 15.75], [-2.24, 6.72, 17.33], [0.0, 4.48, 17.33], [-2.24, 2.24, 17.33], [0.0, 0.0, 17.33], [-2.24, 4.48, 18.92], [-6.72, 4.48, 18.92], [-4.48, 4.48, 20.5], [-2.24, 2.24, 20.5], [0.0, 4.48, 20.5], [-6.72, 2.24, 20.5], [0.0, 6.72, 22.08], [0.0, 2.24, 22.08], [-2.25, 6.74, 23.69], [-0.02, 4.48, 23.68], [-2.23, 2.24, 23.7], [-0.02, 8.96, 23.7], [-2.25, 4.51, 25.23], [-6.72, 4.52, 25.13], [-8.89, 8.73, 27.12], [-3.34, 2.34, 26.57], [-0.04, 4.77, 27.06], [-7.23, 2.29, 26.52], [-0.85, 2.22, 26.92], [-6.72, 8.96, 6.73], [-0.03, 0.0, 7.91], [-2.24, 2.06, 7.73], [-4.45, 0.0, 7.91], [-2.24, 6.9, 7.72], [-4.48, 2.24, 9.43], [-4.48, 6.72, 9.43], [-2.24, 6.73, 10.99], [-4.48, 0.0, 11.01], [-6.72, 6.72, 10.99], [-4.48, 4.48, 11.01], [-6.72, 0.0, 12.58], [-2.24, 0.0, 12.58], [0.0, 0.0, 14.16], [-6.72, 6.72, 14.16], [-4.48, 0.0, 14.16], [-2.24, 6.72, 14.16], [-4.48, 2.24, 15.75], [-4.48, 6.72, 15.75], [-6.72, 2.24, 17.33], [-4.48, 0.0, 17.33], [-6.72, 6.72, 17.33], [-4.48, 4.48, 17.33], [-6.72, 0.0, 18.92], [-2.24, 0.0, 18.92], [0.0, 0.0, 20.5], [-6.72, 6.72, 20.5], [-4.48, 0.0, 20.5], [-2.24, 6.72, 20.5], [-4.48, 2.24, 22.08], [-4.48, 6.72, 22.08], [-6.71, 2.22, 23.61], [-4.48, 8.96, 23.68], [-6.71, 6.74, 23.63], [-4.49, 4.5, 23.65], [-6.72, 8.91, 25.24], [-2.25, 0.01, 25.27], [-5.39, 2.44, 28.65], [-6.81, 6.65, 26.75], [-4.55, 8.57, 26.97], [-2.18, 6.76, 26.83], [-4.49, 5.47, 26.83], [-3.55, 8.31, 46.99], [-4.61, 5.06, 47.05], [-4.54, 5.35, 45.21], [-5.55, 6.88, 45.19], [-2.76, 5.95, 45.18], [-3.66, 8.2, 43.17], [-4.59, 5.04, 43.2], [-4.57, 5.36, 41.27], [-5.49, 6.89, 41.28], [-2.77, 5.97, 41.27], [-3.73, 8.2, 39.32], [-4.56, 5.05, 39.33], [-4.57, 5.36, 37.37], [-5.49, 6.89, 37.38], [-2.77, 5.97, 37.38], [-3.73, 8.2, 35.42], [-4.56, 5.05, 35.43], [-4.59, 5.35, 33.47], [-5.51, 6.92, 33.4], [-2.77, 6.02, 33.42], [-3.73, 8.14, 31.56], [-4.59, 5.02, 31.55], [-4.69, 5.45, 29.48], [-5.66, 6.92, 29.73], [-2.83, 6.07, 29.78], [-1.76, 4.72, 46.99], [-2.82, 1.47, 47.05], [-2.74, 1.76, 45.21], [-3.76, 3.3, 45.19], [-0.97, 2.36, 45.18], [-1.86, 4.61, 43.17], [-2.8, 1.46, 43.2], [-2.78, 1.78, 41.27], [-3.69, 3.3, 41.28], [-0.97, 2.39, 41.27], [-1.93, 4.62, 39.32], [-2.77, 1.47, 39.33], [-2.78, 1.78, 37.37], [-3.69, 3.3, 37.38], [-0.97, 2.39, 37.38], [-1.93, 4.62, 35.42], [-2.77, 1.47, 35.43], [-2.78, 1.72, 33.45], [-3.67, 3.31, 33.46], [-0.96, 2.4, 33.42], [-2.11, 4.54, 31.44], [-2.83, 1.41, 31.52], [-2.41, 1.76, 29.54], [-3.68, 3.11, 29.62], [-0.85, 2.47, 29.94], [-8.93, 1.13, 46.99], [-1.03, 6.85, 47.05], [-0.95, 7.14, 45.21], [-1.96, 8.68, 45.19], [-8.14, 7.74, 45.18], [-0.07, 1.03, 43.17], [-1.0, 6.84, 43.2], [-0.99, 7.16, 41.27], [-1.9, 8.68, 41.28], [-8.15, 7.77, 41.27], [-0.14, 1.03, 39.32], [-0.97, 6.85, 39.33], [-0.99, 7.16, 37.37], [-1.9, 8.68, 37.38], [-8.15, 7.77, 37.38], [-0.14, 1.03, 35.42], [-0.97, 6.85, 35.43], [-1.0, 7.07, 33.47], [-1.89, 8.68, 33.41], [-8.14, 7.79, 33.49], [-0.12, 0.83, 31.7], [-0.84, 6.9, 31.44], [-1.24, 7.16, 29.59], [-2.06, 8.77, 29.53], [-8.41, 8.16, 29.15], [-7.14, 6.51, 46.99], [-8.2, 3.26, 47.05], [-8.12, 3.55, 45.21], [-0.17, 5.09, 45.19], [-6.35, 4.16, 45.18], [-7.24, 6.41, 43.17], [-8.18, 3.25, 43.2], [-8.16, 3.57, 41.27], [-0.11, 5.09, 41.28], [-6.35, 4.18, 41.27], [-7.31, 6.41, 39.32], [-8.14, 3.26, 39.33], [-8.16, 3.57, 37.37], [-0.11, 5.09, 37.38], [-6.35, 4.18, 37.38], [-7.31, 6.41, 35.42], [-8.14, 3.26, 35.43], [-8.21, 3.55, 33.5], [-0.09, 5.14, 33.49], [-6.34, 4.21, 33.52], [-7.28, 6.2, 31.64], [-8.01, 3.49, 31.54], [-8.08, 3.41, 29.7], [-8.91, 4.96, 29.08], [-6.21, 4.14, 29.5], [-5.34, 2.93, 46.99], [-6.41, 8.64, 47.05], [-6.33, 8.93, 45.21], [-7.34, 1.5, 45.19], [-4.56, 0.57, 45.18], [-5.45, 2.82, 43.17], [-6.38, 8.63, 43.2], [-6.37, 8.95, 41.27], [-7.28, 1.51, 41.28], [-4.56, 0.6, 41.27], [-5.52, 2.82, 39.32], [-6.35, 8.64, 39.33], [-6.37, 8.95, 37.37], [-7.28, 1.51, 37.38], [-4.56, 0.6, 37.38], [-5.52, 2.82, 35.42], [-6.35, 8.64, 35.43], [-6.41, 8.9, 33.5], [-7.29, 1.53, 33.44], [-4.59, 0.6, 33.46], [-5.43, 2.78, 31.77], [-6.5, 8.67, 31.47], [-6.64, 8.73, 29.62], [-7.09, 1.64, 29.64], [-5.0, 0.39, 28.8]], "largest_force_eV_per_A": 0.065}, "notes_on_the_results": {"warnings": ["ScPtSb's bare levels, and so the dipole, are those of its partly filled plane, and may be far from a real surface's. So may the line-up, where the crystals hardly bond.", "The slab of PbTiO₃ carries a field, by which its levels are put 0.16 eV lower at the interface than in its middle. The values are less sure for that.", "In r²SCAN's narrower gaps the two crystals' bands overlap, so charge that passes between them may make the offsets too small.", "The joined cell has rearranged, moving an atom of Sc in ScPtSb by 2.9 Å, and another search could end elsewhere.", "The crystals have begun to react or mix, and the values include that. These atoms have lost at least half of their shortest bonds to their own crystal, and are bonded to the other: 1 Sc of ScPtSb (from Pt to O) and 1 O of PbTiO₃ (from Ti to Sc)."]}, "run_times": ["structure search with the learned potential PET-MAD and D3 (209 atoms): 626 s on 16 vCPUs (AMD EPYC).", "r²SCAN+rVV10 potentials and edges of a bulk crystal in our DFT code, 2 runs (3 to 5 atoms): 4 to 5 s each on 16 vCPUs (AMD EPYC).", "HSE06 band edges of a bulk crystal in our DFT code, 2 runs (3 to 5 atoms): 10 s each on 16 vCPUs (AMD EPYC).", "r²SCAN+rVV10 relaxation of a slab in our DFT code, 5 runs (84 to 209 atoms): 50 to 751 s each on 16 vCPUs (AMD EPYC, Intel Xeon).", "r²SCAN+rVV10 single point of a slab in our DFT code, 2 runs (209 atoms): 347 to 390 s each on 60 vCPUs (Intel Xeon).", "r²SCAN+rVV10 single point of a slab in our DFT code, 3 runs (84 to 125 atoms): 76 to 180 s each on 16 vCPUs (AMD EPYC)."]}